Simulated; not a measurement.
{"formula": "RaRu2Xe5F22", "space_group": "Fmmm", "property": "orbital make-up of the electronic states", "method": {"name": "r²SCAN, with Löwdin's projections of the states", "program": "our DFT code", "known_error": "In our tests on 61 crystals, our DFT code and VASP agreed within 0.05 eV on a centre and 1 point on a share nine times in ten, but another choice of orbitals often changes a share by 10 to 60% of itself, and typically moves a centre by 0.1 eV, or by 0.3 for an early metal's d and 0.7 for a metal's p."}, "notes": ["Our DFT code projects the states on free atoms' orbitals, made orthogonal by Löwdin's method, and our own script averages over energy, so counts and shares are approximate.", "A shell's centre is the mean energy of the middle 80% of its filled states, over all its element's atoms, and its marks are the means around their 10% and 90% points. Its count includes its share of the bonds, so a formally empty shell has one too.", "What a shell has below the lowest energy that is counted, as in the 2s bands of N, O and F, is left out, so its count can be short.", "Energies are from the valence-band top, and states are counted down to −12 eV. A shell may have gaps between its marks, so its centre is a mean and needn't be a level. Weight in a distant band can pull a mark far out, and the centre too.", "The shares of the highest filled and the lowest empty state are means over any states that are degenerate with them. Those within 0.3 eV can differ, since a flatter band nearby can outweigh that state.", "The rest of the states lies in shells that aren't named, such as most elements' outer s, or in no orbital, as between the atoms. Most metals' empty p shells aren't projected on, so their neighbours' counts and shares take in part of that weight.", "The empty d shell of Ra is projected on for the shares, and not for the counts.", "The d shell of Ra is wide enough to take in part of the neighbours' states, so its weight in the filled states can be too high.", "These states are calculated without spin–orbit coupling, which would split Xe 5p.", "The remaining notes are on the crystal's structure and ground state.", "Nearly all the compounds of Ra from which the hull is built are copies of like elements' compounds, so a missing competing phase is likelier than usual.", "The magnetic orders were compared without spin–orbit coupling, which is strong on Ru, and can change which is lowest.", "r²SCAN can choose the wrong magnetic order, or give one to a crystal that really has none."], "caution": "The crystal's structure or ground state is in some doubt; see the notes after the results.", "structure": {"cell": {"a": 12.307, "b": 13.808, "c": 13.801}, "sites": [["Ra", "4a", 0, 0, 0], ["Ru", "8e", 0.25, 0.25, 0], ["Xe", "4b", 0, 0, 0.5], ["Xe", "8c", 0, 0.25, 0.25], ["Xe", "8d", 0.25, 0, 0.25], ["F", "8i", 0, 0, 0.3546], ["F", "16m", 0, 0.122, 0.1797], ["F", "16n", 0.1881, 0, 0.1152], ["F", "16o", 0.1242, 0.1734, 0], ["F", "32p", 0.1876, 0.1726, 0.4043]], "relaxed_in": "r²SCAN", "starting_structure": "a guess, made by putting other elements into another crystal's structure, with its cell estimated from like compounds, by learned potentials and a fit to DFT's volumes"}, "values": {"filled_shells": {"Ru 4d": {"electrons_per_atom": 5.2, "centre_eV": -4.21, "lower_mark_eV": -6.1, "upper_mark_eV": -0.1}, "Xe 5p": {"electrons_per_atom": 4.6, "centre_eV": -2.55, "lower_mark_eV": -5.6, "upper_mark_eV": -0.6}, "F 2p": {"electrons_per_atom": 5.5, "centre_eV": -2.86, "lower_mark_eV": -5.4, "upper_mark_eV": -1.2}}, "shares_within_0.3_eV_of_the_valence_band_top_percent": {"F 2p": 53, "Ru 4d": 41, "Xe 5p": 4, "the rest": 2}, "shares_within_0.3_eV_of_the_conduction_band_bottom_percent": {"Ru 4d": 66, "F 2p": 31, "the rest": 2}, "shares_of_the_highest_filled_state_percent": {"F 2p": 52, "Ru 4d": 37, "Xe 5p": 9, "the rest": 2}, "shares_of_the_lowest_empty_state_percent": {"Ru 4d": 66, "F 2p": 29, "Xe 5p": 2, "Ra 6d": 1, "the rest": 2}, "other_spins_edge_below_the_valence_band_top_eV": 0.25, "other_spins_edge_above_the_conduction_band_bottom_eV": 1.07, "top_and_bottom_have_opposite_spins": true}, "ground_state": {"method": "r²SCAN", "program": "our DFT code", "energy_above_hull_meV_per_atom": 0, "magnetic_order": "ferromagnetic", "kind_of_order_is_decided_in_this_method": false}, "notes_on_the_results": {"notes": ["The remaining notes are on the crystal's structure and ground state.", "The magnetic order is undecided, since the lowest states are too close to rank with confidence.", "The gap depends on the order: in r²SCAN and on the same k-points, another state, with opposed spins and no net moment, has a gap that is 0.05 eV wider.", "Without a U, the gap in r²SCAN of a compound with moments on an open d shell can be several times too narrow."]}, "run_times": {"this_property": ["Our DFT code, r²SCAN single point with density of states, 2 runs (30 atoms, 4×4×4 k-mesh, 8×8×8 k-mesh for the density of states, spin-polarised): 79 s to 3.1 min each on 16 vCPUs.", "Of these, the runs added for the analysis of the shells (methods run: r²SCAN) used 21 vCPU-minutes.", "Of these, the runs added for the analysis of the band edges (methods run: r²SCAN) used 49 vCPU-minutes.", "A calculation may also rest on runs that weren't added for it."]}}